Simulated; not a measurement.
{"material": "amorphous Si₅₂Al₃₇Sc₁₁ oxide", "family": "silicate, aluminate and oxynitride glasses", "design": {"Al": 37, "Mg": 0, "Sr": 0, "La": 0, "Y": 0, "Sc": 11, "Ta": 0, "Ti": 0, "nitrogen": 0}, "nominal_atomic_percent": {"Si": 18.84, "Al": 13.41, "Sc": 3.99, "O": 63.77}, "method": "One small cell of this glass, which a learned potential quenched from the melt. r²SCAN in the DFT code relaxed the atoms without spin, in a cell whose volume the potential had set, and HSE06 was run on the result. A gap lies between a cell's highest filled and lowest empty levels at Γ, so tail and defect states count. The formation energy is from the elements' crystals and O₂ and N₂ molecules, with no correction. The quench is many orders of magnitude faster than any real melt's, and the glass has no hydrogen or pores, so a deposited film may be denser or lighter. This composition may crystallise or unmix when it is really melted.", "check_against_measurements": "None of these values has been checked against measurements.", "atoms_in_the_cell": {"Al": 11, "O": 51, "Sc": 3, "Si": 15}, "shows_crystalline_order": false, "formation_energy_ev_per_atom": -3.004, "r2scan_gap_ev": 4.169, "hse06_gap_ev": 5.433, "relaxation": {"converged": true, "steps": 7, "energy_change_ev": -0.118, "largest_force_left_ev_per_angstrom": 0.048}, "structure_from_the_learned_potential": {"cubic_cell_side_angstrom": 10.28, "positions_angstrom": {"Al": [[7.141, 1.671, 9.777], [0.084, 8.093, 4.861], [4.747, 7.281, 3.417], [6.391, 2.983, 7.068], [2.494, 3.169, 0.121], [10.075, 3.185, 5.454], [4.71, 8.626, 9.085], [3.456, 3.474, 7.093], [6.765, 0.174, 6.865], [0.067, 8.355, 0.294], [8.902, 5.236, 7.815]], "O": [[3.442, 0.449, 1.488], [5.569, 9.545, 6.053], [1.72, 3.23, 1.68], [1.142, 2.682, 4.345], [8.07, 1.008, 3.336], [2.561, 4.619, 6.037], [1.16, 9.548, 0.863], [6.448, 8.899, 8.627], [6.124, 2.817, 3.617], [10.26, 4.711, 6.47], [0.731, 10.025, 7.829], [4.469, 7.172, 5.139], [8.283, 6.927, 7.811], [8.642, 3.269, 4.524], [4.201, 2.937, 0.303], [7.893, 0.704, 0.653], [4.059, 8.908, 3.27], [1.013, 7.708, 9.243], [8.85, 8.667, 9.761], [2.51, 5.495, 0.129], [1.981, 6.04, 8.024], [3.259, 9.745, 9.257], [5.931, 0.142, 2.209], [1.822, 1.481, 10.038], [8.639, 7.917, 4.74], [4.1, 7.936, 7.592], [10.116, 5.196, 9.135], [8.916, 6.311, 2.726], [0.241, 9.839, 5.318], [2.682, 1.819, 6.61], [2.322, 3.447, 8.589], [8.212, 8.885, 2.272], [6.757, 3.271, 10.124], [6.464, 7.189, 3.23], [3.963, 6.209, 2.282], [4.252, 7.672, 0.142], [8.431, 9.69, 7.212], [5.006, 3.655, 8.148], [6.592, 1.4, 8.151], [2.916, 9.304, 5.907], [1.029, 5.108, 3.287], [5.146, 5.342, 10.256], [1.007, 7.138, 6.068], [4.87, 3.08, 5.85], [3.458, 3.657, 3.626], [4.07, 1.178, 3.937], [0.77, 7.715, 3.334], [7.722, 4.05, 7.378], [9.981, 1.762, 6.662], [0.425, 6.673, 0.971], [7.079, 1.609, 5.775]], "Sc": [[1.397, 1.752, 8.112], [2.049, 8.339, 7.654], [2.246, 0.72, 5.067]], "Si": [[7.998, 8.352, 8.465], [4.412, 0.046, 2.689], [0.268, 6.379, 2.589], [4.363, 8.476, 6.038], [7.553, 0.083, 2.104], [9.883, 0.101, 6.719], [7.997, 7.562, 3.292], [1.861, 3.688, 3.195], [3.956, 6.203, 0.691], [1.157, 6.062, 9.537], [1.418, 5.594, 6.567], [4.633, 2.764, 4.25], [7.499, 2.195, 4.273], [2.428, 0.054, 0.294], [5.276, 3.816, 9.798]]}}, "structure_relaxed_by_dft": {"cubic_cell_side_angstrom": 10.28, "positions_angstrom": {"Al": [[7.09, 1.687, 9.812], [0.077, 8.095, 4.832], [4.715, 7.271, 3.428], [6.403, 2.995, 7.076], [2.507, 3.163, 0.119], [10.061, 3.193, 5.439], [4.702, 8.608, 9.093], [3.478, 3.503, 7.076], [6.769, 0.17, 6.869], [0.073, 8.359, 0.325], [8.912, 5.236, 7.816]], "O": [[3.452, 0.455, 1.483], [5.594, 9.521, 6.047], [1.732, 3.213, 1.677], [1.137, 2.683, 4.342], [8.063, 0.979, 3.358], [2.586, 4.649, 6.034], [1.171, 9.552, 0.88], [6.455, 8.891, 8.633], [6.121, 2.792, 3.604], [10.274, 4.717, 6.461], [0.742, 10.025, 7.816], [4.453, 7.155, 5.152], [8.292, 6.924, 7.808], [8.625, 3.269, 4.517], [4.21, 2.945, 0.277], [7.871, 0.726, 0.669], [4.029, 8.906, 3.285], [1.037, 7.718, 9.281], [8.869, 8.675, 9.755], [2.495, 5.488, 0.129], [1.961, 6.065, 8.018], [3.27, 9.756, 9.26], [5.93, 0.104, 2.215], [1.824, 1.484, 10.022], [8.63, 7.944, 4.73], [4.098, 7.929, 7.593], [10.115, 5.192, 9.139], [8.901, 6.303, 2.758], [0.254, 9.841, 5.303], [2.702, 1.825, 6.596], [2.342, 3.435, 8.57], [8.226, 8.876, 2.262], [6.759, 3.306, 10.115], [6.435, 7.233, 3.231], [3.94, 6.197, 2.287], [4.221, 7.698, 0.17], [8.44, 9.703, 7.205], [5.024, 3.682, 8.134], [6.582, 1.394, 8.171], [2.938, 9.307, 5.909], [1.009, 5.09, 3.274], [5.129, 5.377, 10.239], [1.01, 7.143, 6.051], [4.876, 3.082, 5.832], [3.457, 3.66, 3.611], [4.056, 1.171, 3.947], [0.777, 7.692, 3.322], [7.767, 4.016, 7.389], [10.006, 1.756, 6.649], [0.398, 6.661, 0.971], [7.075, 1.616, 5.787]], "Sc": [[1.408, 1.77, 8.101], [2.05, 8.307, 7.672], [2.273, 0.693, 5.086]], "Si": [[8.003, 8.342, 8.476], [4.407, 0.026, 2.695], [0.244, 6.365, 2.585], [4.378, 8.463, 6.041], [7.552, 0.063, 2.112], [9.904, 0.098, 6.707], [7.975, 7.556, 3.296], [1.85, 3.68, 3.187], [3.936, 6.212, 0.695], [1.147, 6.073, 9.557], [1.427, 5.604, 6.555], [4.631, 2.766, 4.235], [7.494, 2.182, 4.274], [2.428, 0.064, 0.294], [5.277, 3.849, 9.79]]}}, "run_times": ["a learned potential's quench at 7 K/ps in LAMMPS, 4 melts to a run, 4 runs (400 to 403 atoms): 4,934 to 4,991 s each on 4 vCPUs (AMD EPYC).", "a learned potential's quench of 6 small cells in LAMMPS (80 atoms): 212 s on 4 vCPUs (AMD EPYC).", "r²SCAN relaxation, 6 runs (80 atoms): 25 to 74 s each on 16 vCPUs (AMD EPYC, Intel Xeon).", "r²SCAN single point, 6 runs (80 atoms): 6 to 15 s each on 16 vCPUs (AMD EPYC, Intel Xeon).", "HSE06 single point, 6 runs (80 atoms): 13 to 32 s each on 16 vCPUs (AMD EPYC, Intel Xeon)."]}